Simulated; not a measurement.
{"series": "Reactions with NH3 in the gas: protolysis, by its H–NH2, at a precursor's Cl", "what_changes": "the precursor, which may be a fragment of one or the product of its earlier exchanges, and may never have been made", "about": "These values are gathered from the members' own records, and the series may have further members that aren't given here. A pair of members is compared in the methods that have both. The methods disagree on it if two put it in opposite orders, each by more than any stated margin, and it's otherwise too close to tell if one is within that margin. Signs are counted likewise. A percentage is null where the mean size is within the margin. Agreement between methods doesn't show that they're right.", "quantities": [{"quantity": "the reaction's enthalpy at 298 K, in kJ/mol", "methods_and_checks": ["Single points in def2-TZVPD in PySCF, on ωB97X-D3(BJ) structures (or in a few cases ωB97X-V's) that the learned potential OrbMol-v2 proposed, with harmonic thermal terms. Each is one reaction of free molecules in the gas, which was listed by rule, and the pair may react faster in another way. Against measurements on small molecules, ωB97M-V missed three of our five marks. Its reaction enthalpies are off by 7 kJ/mol on average (8%) in 27 cases with no transition metal, which passed, and by 20 (24%) in 14 with one, which missed. Its 16 rates of abstraction are off threefold on average, which passed. Its 12 other rates are off twentyfold, and their changes between like cases by 106%, which missed. The worst are its only two of transition metals: Ti(NMe2)4 with NH3 is ten million times too slow, for no known reason, and Fe(CO)4 with H2, which changes spin, 20,000 times too fast. Its 20 activation energies are off by 7 kJ/mol (42%), which missed. In that order CCSD(T), which lacks that Ti case, is off by 6%, 16%, elevenfold, eightfold and 21%. Four more cases have no calculated rate. Nearly all the rates are of silanes and germanes, and none is of Mo, W, Ru, Rh or Ir, nor of an exchange between centres, a silylation, an addition to an oxo or a transfer of O."], "members": [{"member": "Al(NH2)2Cl + NH3 → Al(NH2)3 + HCl", "ωB97M-V": 79.1, "PW6B95-D3(BJ)": 81.9, "PBE0-D3(BJ)": 82.5, "r²SCAN-D4": 82.4}, {"member": "Al(NH2)Cl2 + NH3 → Al(NH2)2Cl + HCl", "note": "Its own record has doubts.", "ωB97M-V": 64.2, "PW6B95-D3(BJ)": 67.1, "PBE0-D3(BJ)": 67.6, "r²SCAN-D4": 67.2}, {"member": "BCl(NH2)2 + NH3 → B(NH2)3 + HCl", "ωB97M-V": 15.2, "PW6B95-D3(BJ)": 16.8, "PBE0-D3(BJ)": 17.7, "r²SCAN-D4": 18.9}, {"member": "BCl2NH2 + NH3 → BCl(NH2)2 + HCl", "ωB97M-V": -17.0, "PW6B95-D3(BJ)": -15.4, "PBE0-D3(BJ)": -14.6, "r²SCAN-D4": -13.4}, {"member": "BCl3 + NH3 → BCl2NH2 + HCl", "ωB97M-V": -55.1, "PW6B95-D3(BJ)": -53.1, "PBE0-D3(BJ)": -52.5, "r²SCAN-D4": -51.0}, {"member": "GeCl(NH2)3 + NH3 → Ge(NH2)4 + HCl", "ωB97M-V": 62.5, "PW6B95-D3(BJ)": 66.9, "PBE0-D3(BJ)": 66.8, "r²SCAN-D4": 65.8}, {"member": "GeCl2(NH2)2 + NH3 → GeCl(NH2)3 + HCl", "ωB97M-V": 54.9, "PW6B95-D3(BJ)": 58.9, "PBE0-D3(BJ)": 57.9, "r²SCAN-D4": 58.4}, {"member": "GeCl3NH2 + NH3 → GeCl2(NH2)2 + HCl", "ωB97M-V": 37.1, "PW6B95-D3(BJ)": 40.9, "PBE0-D3(BJ)": 39.8, "r²SCAN-D4": 39.1}, {"member": "Hf(NH2)2Cl2 + NH3 → Hf(NH2)3Cl + HCl", "ωB97M-V": 91.2, "PW6B95-D3(BJ)": 95.8, "PBE0-D3(BJ)": 95.3, "r²SCAN-D4": 96.0}, {"member": "Hf(NH2)3Cl + NH3 → Hf(NH2)4 + HCl", "ωB97M-V": 108.4, "PW6B95-D3(BJ)": 113.2, "PBE0-D3(BJ)": 113.0, "r²SCAN-D4": 114.0}, {"member": "Hf(NH2)Cl3 + NH3 → Hf(NH2)2Cl2 + HCl", "ωB97M-V": 82.0, "PW6B95-D3(BJ)": 86.5, "PBE0-D3(BJ)": 85.5, "r²SCAN-D4": 86.4}, {"member": "In(NH2)2Cl + NH3 → In(NH2)3 + HCl", "ωB97M-V": 112.2, "PW6B95-D3(BJ)": 116.6, "PBE0-D3(BJ)": 115.9, "r²SCAN-D4": 116.6}, {"member": "In(NH2)Cl2 + NH3 → In(NH2)2Cl + HCl", "ωB97M-V": 97.2, "PW6B95-D3(BJ)": 101.5, "PBE0-D3(BJ)": 100.2, "r²SCAN-D4": 100.1}, {"member": "Mo(NH2)2Cl2 + NH3 → Mo(NH2)3Cl + HCl (Mo(NH2)2Cl2 as a triplet) (Mo(NH2)3Cl as a triplet)", "note": "Its own record has doubts.", "ωB97M-V": 70.9, "PW6B95-D3(BJ)": 77.8, "PBE0-D3(BJ)": 76.2, "r²SCAN-D4": 76.6}, {"member": "Mo(NH2)2Cl3 + NH3 → Mo(NH2)3Cl2 + HCl", "ωB97M-V": 22.2, "PW6B95-D3(BJ)": 33.0, "PBE0-D3(BJ)": 30.6, "r²SCAN-D4": 34.6}, {"member": "Mo(NH2)3Cl + NH3 → Mo(NH2)4 + HCl (Mo(NH2)3Cl as a triplet)", "note": "Its own record has doubts.", "ωB97M-V": 85.2, "PW6B95-D3(BJ)": 85.9, "PBE0-D3(BJ)": 94.4, "r²SCAN-D4": 105.4}, {"member": "Mo(NH2)3Cl2 + NH3 → Mo(NH2)4Cl + HCl", "ωB97M-V": 73.7, "PW6B95-D3(BJ)": 80.2, "PBE0-D3(BJ)": 79.1, "r²SCAN-D4": 78.8}, {"member": "Mo(NH2)Cl3 + NH3 → Mo(NH2)2Cl2 + HCl (Mo(NH2)Cl3 as a triplet) (Mo(NH2)2Cl2 as a triplet)", "note": "Its own record has doubts.", "ωB97M-V": 52.6, "PW6B95-D3(BJ)": 59.9, "PBE0-D3(BJ)": 57.2, "r²SCAN-D4": 58.6}, {"member": "Mo(NH2)Cl4 + NH3 → Mo(NH2)2Cl3 + HCl", "ωB97M-V": 10.3, "PW6B95-D3(BJ)": 21.2, "PBE0-D3(BJ)": 19.2, "r²SCAN-D4": 21.9}, {"member": "MoO(NH2)2Cl2 + NH3 → MoO(NH2)3Cl + HCl", "note": "Its own record has doubts.", "ωB97M-V": 29.8, "PW6B95-D3(BJ)": 39.8, "PBE0-D3(BJ)": 39.1, "r²SCAN-D4": 42.8}, {"member": "MoO(NH2)3Cl + NH3 → MoO(NH2)4 + HCl", "ωB97M-V": 101.8, "PW6B95-D3(BJ)": 101.8, "PBE0-D3(BJ)": 99.2, "r²SCAN-D4": 97.4}, {"member": "MoO(NH2)Cl3 + NH3 → MoO(NH2)2Cl2 + HCl", "note": "Its own record has doubts.", "ωB97M-V": 11.9, "PW6B95-D3(BJ)": 19.6, "PBE0-D3(BJ)": 20.0, "r²SCAN-D4": 20.7}, {"member": "MoO2(NH2)Cl + NH3 → MoO2(NH2)2 + HCl", "ωB97M-V": 58.1, "PW6B95-D3(BJ)": 63.3, "PBE0-D3(BJ)": 62.1, "r²SCAN-D4": 64.4}, {"member": "Nb(NH2)2Cl3 + NH3 → Nb(NH2)3Cl2 + HCl", "ωB97M-V": 56.7, "PW6B95-D3(BJ)": 65.3, "PBE0-D3(BJ)": 64.9, "r²SCAN-D4": 65.2}, {"member": "Nb(NH2)3Cl2 + NH3 → Nb(NH2)4Cl + HCl", "note": "Its own record has doubts.", "ωB97M-V": 60.7, "PW6B95-D3(BJ)": 67.2, "PBE0-D3(BJ)": 65.9, "r²SCAN-D4": 68.4}, {"member": "Nb(NH2)Cl4 + NH3 → Nb(NH2)2Cl3 + HCl", "note": "Its own record has doubts.", "ωB97M-V": 41.1, "PW6B95-D3(BJ)": 49.8, "PBE0-D3(BJ)": 47.9, "r²SCAN-D4": 50.6}, {"member": "Ni(NH2)Cl + NH3 → Ni(NH2)2 + HCl (Ni(NH2)Cl as a triplet) (Ni(NH2)2 as a triplet)", "note": "Its own record has doubts.", "ωB97M-V": 103.8, "PW6B95-D3(BJ)": 104.6, "PBE0-D3(BJ)": 103.8, "r²SCAN-D4": 99.8}, {"member": "Pt(NH2)Cl(CO)2 + NH3 → Pt(NH2)2(CO)2 + HCl", "ωB97M-V": 92.5, "PW6B95-D3(BJ)": 93.9, "PBE0-D3(BJ)": 91.3, "r²SCAN-D4": 86.8}, {"member": "Rh(NH2)2Cl + NH3 → Rh(NH2)3 + HCl", "note": "Its own record has doubts.", "ωB97M-V": 54.7, "PW6B95-D3(BJ)": 57.3, "PBE0-D3(BJ)": 54.5, "r²SCAN-D4": 51.9}, {"member": "Rh(NH2)Cl2 + NH3 → Rh(NH2)2Cl + HCl (Rh(NH2)Cl2 as a triplet)", "note": "Its own record has doubts.", "ωB97M-V": 42.1, "PW6B95-D3(BJ)": 36.7, "PBE0-D3(BJ)": 34.3, "r²SCAN-D4": 28.6}, {"member": "Ru(NH2)2Cl2 + NH3 → Ru(NH2)3Cl + HCl", "note": "Its own record has doubts.", "ωB97M-V": 42.6, "PW6B95-D3(BJ)": 48.3, "PBE0-D3(BJ)": 46.2, "r²SCAN-D4": 48.6}, {"member": "Ru(NH2)Cl3 + NH3 → Ru(NH2)2Cl2 + HCl", "note": "Its own record has doubts.", "ωB97M-V": 6.5, "PW6B95-D3(BJ)": 12.8, "PBE0-D3(BJ)": 10.2, "r²SCAN-D4": 12.0}, {"member": "Sc(NH2)2Cl + NH3 → Sc(NH2)3 + HCl", "note": "Its own record has doubts.", "ωB97M-V": 121.5, "PW6B95-D3(BJ)": 125.0, "PBE0-D3(BJ)": 124.7, "r²SCAN-D4": 126.1}, {"member": "Sc(NH2)Cl2 + NH3 → Sc(NH2)2Cl + HCl", "note": "Its own record has doubts.", "ωB97M-V": 105.7, "PW6B95-D3(BJ)": 109.6, "PBE0-D3(BJ)": 109.0, "r²SCAN-D4": 110.3}, {"member": "SiCl(NH2)3 + NH3 → Si(NH2)4 + HCl", "ωB97M-V": 41.0, "PW6B95-D3(BJ)": 43.7, "PBE0-D3(BJ)": 44.3, "r²SCAN-D4": 43.3}, {"member": "SiCl2(NH2)2 + NH3 → SiCl(NH2)3 + HCl", "ωB97M-V": 32.1, "PW6B95-D3(BJ)": 35.1, "PBE0-D3(BJ)": 35.8, "r²SCAN-D4": 35.2}, {"member": "SiCl3NH2 + NH3 → SiCl2(NH2)2 + HCl", "ωB97M-V": 13.7, "PW6B95-D3(BJ)": 16.4, "PBE0-D3(BJ)": 16.7, "r²SCAN-D4": 15.9}, {"member": "SiH2ClNH2 + NH3 → SiH2(NH2)2 + HCl", "ωB97M-V": 43.2, "PW6B95-D3(BJ)": 45.9, "PBE0-D3(BJ)": 46.8, "r²SCAN-D4": 45.9}, {"member": "SiHCl(NH2)2 + NH3 → SiH(NH2)3 + HCl", "ωB97M-V": 43.3, "PW6B95-D3(BJ)": 46.1, "PBE0-D3(BJ)": 46.9, "r²SCAN-D4": 46.4}, {"member": "SiHCl2NH2 + NH3 → SiHCl(NH2)2 + HCl", "ωB97M-V": 24.8, "PW6B95-D3(BJ)": 27.4, "PBE0-D3(BJ)": 28.0, "r²SCAN-D4": 27.2}, {"member": "Sn(NH2)2Cl2 + NH3 → Sn(NH2)3Cl + HCl", "ωB97M-V": 80.7, "PW6B95-D3(BJ)": 85.1, "PBE0-D3(BJ)": 83.8, "r²SCAN-D4": 84.3}, {"member": "Sn(NH2)3Cl + NH3 → Sn(NH2)4 + HCl", "ωB97M-V": 92.5, "PW6B95-D3(BJ)": 98.0, "PBE0-D3(BJ)": 97.4, "r²SCAN-D4": 97.3}, {"member": "Sn(NH2)Cl + NH3 → Sn(NH2)2 + HCl", "ωB97M-V": 100.1, "PW6B95-D3(BJ)": 106.3, "PBE0-D3(BJ)": 104.5, "r²SCAN-D4": 103.5}, {"member": "Sn(NH2)Cl3 + NH3 → Sn(NH2)2Cl2 + HCl", "ωB97M-V": 67.2, "PW6B95-D3(BJ)": 71.6, "PBE0-D3(BJ)": 70.1, "r²SCAN-D4": 69.7}, {"member": "Ta(CH3)3(NH2)Cl + NH3 → Ta(CH3)3(NH2)2 + HCl", "note": "Its own record has doubts.", "ωB97M-V": 86.0, "PW6B95-D3(BJ)": 90.9, "PBE0-D3(BJ)": 90.4, "r²SCAN-D4": 90.6}, {"member": "Ta(NH2)2Cl3 + NH3 → Ta(NH2)3Cl2 + HCl", "ωB97M-V": 53.6, "PW6B95-D3(BJ)": 59.4, "PBE0-D3(BJ)": 58.1, "r²SCAN-D4": 59.9}, {"member": "Ta(NH2)3Cl2 + NH3 → Ta(NH2)4Cl + HCl", "ωB97M-V": 68.1, "PW6B95-D3(BJ)": 72.8, "PBE0-D3(BJ)": 72.2, "r²SCAN-D4": 73.1}, {"member": "Ta(NH2)Cl4 + NH3 → Ta(NH2)2Cl3 + HCl", "ωB97M-V": 38.8, "PW6B95-D3(BJ)": 48.1, "PBE0-D3(BJ)": 47.2, "r²SCAN-D4": 48.1}, {"member": "Ti(CH3)(NH2)Cl2 + NH3 → Ti(CH3)(NH2)2Cl + HCl", "ωB97M-V": 81.1, "PW6B95-D3(BJ)": 86.7, "PBE0-D3(BJ)": 85.3, "r²SCAN-D4": 87.3}, {"member": "Ti(NH2)2Cl2 + NH3 → Ti(NH2)3Cl + HCl", "ωB97M-V": 75.5, "PW6B95-D3(BJ)": 81.7, "PBE0-D3(BJ)": 81.0, "r²SCAN-D4": 83.4}, {"member": "Ti(NH2)2CpCl + NH3 → Ti(NH2)3Cp + HCl (Cp is cyclopentadienyl, C5H5)", "note": "Its own record has doubts.", "ωB97M-V": 97.3, "PW6B95-D3(BJ)": 102.8, "PBE0-D3(BJ)": 102.2, "r²SCAN-D4": 101.7}, {"member": "Ti(NH2)3Cl + NH3 → Ti(NH2)4 + HCl", "ωB97M-V": 98.9, "PW6B95-D3(BJ)": 104.6, "PBE0-D3(BJ)": 104.3, "r²SCAN-D4": 107.0}, {"member": "Ti(NH2)Cl3 + NH3 → Ti(NH2)2Cl2 + HCl", "ωB97M-V": 62.5, "PW6B95-D3(BJ)": 69.7, "PBE0-D3(BJ)": 68.4, "r²SCAN-D4": 71.6}, {"member": "Ti(NH2)CpCl2 + NH3 → Ti(NH2)2CpCl + HCl (Cp is cyclopentadienyl, C5H5)", "ωB97M-V": 89.6, "PW6B95-D3(BJ)": 95.8, "PBE0-D3(BJ)": 94.8, "r²SCAN-D4": 95.3}, {"member": "W(NH2)2Cl4 + NH3 → W(NH2)3Cl3 + HCl", "ωB97M-V": 6.8, "PW6B95-D3(BJ)": 16.6, "PBE0-D3(BJ)": 14.4, "r²SCAN-D4": 17.8}, {"member": "W(NH2)3Cl2 + NH3 → W(NH2)4Cl + HCl", "note": "Its own record has doubts.", "ωB97M-V": 50.2, "PW6B95-D3(BJ)": 57.6, "PBE0-D3(BJ)": 55.9, "r²SCAN-D4": 56.7}, {"member": "W(NH2)3Cl3 + NH3 → W(NH2)4Cl2 + HCl", "ωB97M-V": 48.2, "PW6B95-D3(BJ)": 56.1, "PBE0-D3(BJ)": 55.1, "r²SCAN-D4": 55.7}, {"member": "W(NH2)Cl4 + NH3 → W(NH2)2Cl3 + HCl", "note": "Its own record has doubts.", "ωB97M-V": 9.4, "PW6B95-D3(BJ)": 18.8, "PBE0-D3(BJ)": 17.1, "r²SCAN-D4": 19.2}, {"member": "W(NH2)Cl5 + NH3 → W(NH2)2Cl4 + HCl", "ωB97M-V": -11.3, "PW6B95-D3(BJ)": -0.9, "PBE0-D3(BJ)": -1.5, "r²SCAN-D4": 1.1}, {"member": "WO(NH2)2Cl2 + NH3 → WO(NH2)3Cl + HCl", "ωB97M-V": 24.1, "PW6B95-D3(BJ)": 33.1, "PBE0-D3(BJ)": 32.3, "r²SCAN-D4": 35.3}, {"member": "WO(NH2)3Cl + NH3 → WO(NH2)4 + HCl", "ωB97M-V": 99.5, "PW6B95-D3(BJ)": 100.4, "PBE0-D3(BJ)": 98.4, "r²SCAN-D4": 97.6}, {"member": "WO(NH2)Cl3 + NH3 → WO(NH2)2Cl2 + HCl", "ωB97M-V": 4.3, "PW6B95-D3(BJ)": 12.6, "PBE0-D3(BJ)": 13.3, "r²SCAN-D4": 14.6}, {"member": "WO2(NH2)Cl + NH3 → WO2(NH2)2 + HCl", "ωB97M-V": 50.1, "PW6B95-D3(BJ)": 55.6, "PBE0-D3(BJ)": 54.6, "r²SCAN-D4": 57.4}, {"member": "Zr(NH2)2Cl2 + NH3 → Zr(NH2)3Cl + HCl", "ωB97M-V": 92.6, "PW6B95-D3(BJ)": 97.7, "PBE0-D3(BJ)": 97.1, "r²SCAN-D4": 98.0}, {"member": "Zr(NH2)3Cl + NH3 → Zr(NH2)4 + HCl", "ωB97M-V": 111.1, "PW6B95-D3(BJ)": 116.2, "PBE0-D3(BJ)": 115.9, "r²SCAN-D4": 117.2}, {"member": "Zr(NH2)Cl3 + NH3 → Zr(NH2)2Cl2 + HCl", "note": "Its own record has doubts.", "ωB97M-V": 82.0, "PW6B95-D3(BJ)": 87.2, "PBE0-D3(BJ)": 86.1, "r²SCAN-D4": 87.4}], "agreement": {"margin": 4.0, "all methods": {"on_each_member's_sign": {"agree": 65, "disagree": 0, "too_close_to_tell": 1}, "on_each_pair's_order": {"agree": 1925, "disagree": 20, "too_close_to_tell": 200}}, "PW6B95-D3(BJ) against ωB97M-V": {"on_each_member's_sign": {"agree": 65, "disagree": 0, "too_close_to_tell": 1}, "on_each_pair's_order": {"agree": 1969, "disagree": 2, "too_close_to_tell": 174}, "mean_difference": 5.1, "mean_absolute_difference_as_percent_of_the_mean_size": 8.7, "mean_absolute_difference_in_changes_between_members_as_percent_of_their_mean_size": 7.9}, "PBE0-D3(BJ) against ωB97M-V": {"on_each_member's_sign": {"agree": 65, "disagree": 0, "too_close_to_tell": 1}, "on_each_pair's_order": {"agree": 1968, "disagree": 2, "too_close_to_tell": 175}, "mean_difference": 4.37, "mean_absolute_difference_as_percent_of_the_mean_size": 7.9, "mean_absolute_difference_in_changes_between_members_as_percent_of_their_mean_size": 7.4}, "r²SCAN-D4 against ωB97M-V": {"on_each_member's_sign": {"agree": 65, "disagree": 0, "too_close_to_tell": 1}, "on_each_pair's_order": {"agree": 1936, "disagree": 18, "too_close_to_tell": 191}, "mean_difference": 5.17, "mean_absolute_difference_as_percent_of_the_mean_size": 10.1, "mean_absolute_difference_in_changes_between_members_as_percent_of_their_mean_size": 12.0}}}, {"quantity": "the enthalpy of the fastest path's highest saddle over the free reactants at 298 K, in kJ/mol", "methods_and_checks": ["Single points in def2-TZVPD in PySCF, on ωB97X-D3(BJ) structures (or in a few cases ωB97X-V's) that the learned potential OrbMol-v2 proposed, with harmonic thermal terms. Each is one reaction of free molecules in the gas, which was listed by rule, and the pair may react faster in another way. Against measurements on small molecules, ωB97M-V missed three of our five marks. Its reaction enthalpies are off by 7 kJ/mol on average (8%) in 27 cases with no transition metal, which passed, and by 20 (24%) in 14 with one, which missed. Its 16 rates of abstraction are off threefold on average, which passed. Its 12 other rates are off twentyfold, and their changes between like cases by 106%, which missed. The worst are its only two of transition metals: Ti(NMe2)4 with NH3 is ten million times too slow, for no known reason, and Fe(CO)4 with H2, which changes spin, 20,000 times too fast. Its 20 activation energies are off by 7 kJ/mol (42%), which missed. In that order CCSD(T), which lacks that Ti case, is off by 6%, 16%, elevenfold, eightfold and 21%. Four more cases have no calculated rate. Nearly all the rates are of silanes and germanes, and none is of Mo, W, Ru, Rh or Ir, nor of an exchange between centres, a silylation, an addition to an oxo or a transfer of O."], "members": [{"member": "BCl(NH2)2 + NH3 → B(NH2)3 + HCl", "ωB97M-V": 40.8, "PW6B95-D3(BJ)": 44.5, "PBE0-D3(BJ)": 35.1, "r²SCAN-D4": 35.2}, {"member": "BCl2NH2 + NH3 → BCl(NH2)2 + HCl", "ωB97M-V": 33.1, "PW6B95-D3(BJ)": 36.2, "PBE0-D3(BJ)": 24.9, "r²SCAN-D4": 24.7}, {"member": "BCl3 + NH3 → BCl2NH2 + HCl", "ωB97M-V": 16.5, "PW6B95-D3(BJ)": 19.2, "PBE0-D3(BJ)": 4.8, "r²SCAN-D4": 3.5}, {"member": "GeCl(NH2)3 + NH3 → Ge(NH2)4 + HCl", "ωB97M-V": 18.6, "PW6B95-D3(BJ)": 21.7, "PBE0-D3(BJ)": 16.8, "r²SCAN-D4": 16.0}, {"member": "GeCl2(NH2)2 + NH3 → GeCl(NH2)3 + HCl", "ωB97M-V": 20.4, "PW6B95-D3(BJ)": 23.9, "PBE0-D3(BJ)": 10.8, "r²SCAN-D4": 7.9}, {"member": "GeCl3NH2 + NH3 → GeCl2(NH2)2 + HCl", "ωB97M-V": 31.6, "PW6B95-D3(BJ)": 35.1, "PBE0-D3(BJ)": 23.1, "r²SCAN-D4": 21.5}, {"member": "Hf(NH2)Cl3 + NH3 → Hf(NH2)2Cl2 + HCl", "ωB97M-V": 72.5, "PW6B95-D3(BJ)": 78.5, "PBE0-D3(BJ)": 79.1, "r²SCAN-D4": 78.2}, {"member": "Mo(NH2)2Cl3 + NH3 → Mo(NH2)3Cl2 + HCl", "ωB97M-V": 3.0, "PW6B95-D3(BJ)": 12.0, "PBE0-D3(BJ)": -6.1, "r²SCAN-D4": -3.0}, {"member": "Mo(NH2)3Cl2 + NH3 → Mo(NH2)4Cl + HCl", "ωB97M-V": 44.0, "PW6B95-D3(BJ)": 48.0, "PBE0-D3(BJ)": 33.7, "r²SCAN-D4": 31.6}, {"member": "Mo(NH2)Cl4 + NH3 → Mo(NH2)2Cl3 + HCl", "ωB97M-V": 23.1, "PW6B95-D3(BJ)": 30.4, "PBE0-D3(BJ)": 20.8, "r²SCAN-D4": 21.3}, {"member": "MoO(NH2)2Cl2 + NH3 → MoO(NH2)3Cl + HCl", "note": "Its own record has doubts.", "ωB97M-V": 40.5, "PW6B95-D3(BJ)": 43.9, "PBE0-D3(BJ)": 34.0, "r²SCAN-D4": 36.5}, {"member": "MoO2(NH2)Cl + NH3 → MoO2(NH2)2 + HCl", "ωB97M-V": 53.9, "PW6B95-D3(BJ)": 58.4, "PBE0-D3(BJ)": 45.9, "r²SCAN-D4": 44.5}, {"member": "Nb(NH2)2Cl3 + NH3 → Nb(NH2)3Cl2 + HCl", "ωB97M-V": 27.8, "PW6B95-D3(BJ)": 35.0, "PBE0-D3(BJ)": 19.9, "r²SCAN-D4": 20.2}, {"member": "Nb(NH2)Cl4 + NH3 → Nb(NH2)2Cl3 + HCl", "note": "Its own record has doubts.", "ωB97M-V": 44.9, "PW6B95-D3(BJ)": 52.6, "PBE0-D3(BJ)": 44.7, "r²SCAN-D4": 45.0}, {"member": "Rh(NH2)Cl2 + NH3 → Rh(NH2)2Cl + HCl (Rh(NH2)Cl2 as a triplet)", "note": "Its own record has doubts.", "ωB97M-V": 14.9, "PW6B95-D3(BJ)": 22.3, "PBE0-D3(BJ)": 20.4, "r²SCAN-D4": 17.0}, {"member": "Ru(NH2)Cl3 + NH3 → Ru(NH2)2Cl2 + HCl", "note": "Its own record has doubts.", "ωB97M-V": 1.6, "PW6B95-D3(BJ)": 9.8, "PBE0-D3(BJ)": -1.0, "r²SCAN-D4": -3.1}, {"member": "SiCl(NH2)3 + NH3 → Si(NH2)4 + HCl", "ωB97M-V": 23.4, "PW6B95-D3(BJ)": 24.4, "PBE0-D3(BJ)": 20.6, "r²SCAN-D4": 22.4}, {"member": "SiCl2(NH2)2 + NH3 → SiCl(NH2)3 + HCl", "ωB97M-V": 6.9, "PW6B95-D3(BJ)": 9.4, "PBE0-D3(BJ)": -4.1, "r²SCAN-D4": -7.1}, {"member": "SiCl3NH2 + NH3 → SiCl2(NH2)2 + HCl", "ωB97M-V": 31.0, "PW6B95-D3(BJ)": 33.1, "PBE0-D3(BJ)": 24.1, "r²SCAN-D4": 24.4}, {"member": "SiH2ClNH2 + NH3 → SiH2(NH2)2 + HCl", "ωB97M-V": 33.1, "PW6B95-D3(BJ)": 34.9, "PBE0-D3(BJ)": 27.0, "r²SCAN-D4": 27.1}, {"member": "SiHCl(NH2)2 + NH3 → SiH(NH2)3 + HCl", "ωB97M-V": 18.5, "PW6B95-D3(BJ)": 20.1, "PBE0-D3(BJ)": 14.3, "r²SCAN-D4": 15.6}, {"member": "SiHCl2NH2 + NH3 → SiHCl(NH2)2 + HCl", "ωB97M-V": 17.7, "PW6B95-D3(BJ)": 20.1, "PBE0-D3(BJ)": 7.8, "r²SCAN-D4": 5.5}, {"member": "Sn(NH2)Cl3 + NH3 → Sn(NH2)2Cl2 + HCl", "ωB97M-V": 40.8, "PW6B95-D3(BJ)": 44.1, "PBE0-D3(BJ)": 31.3, "r²SCAN-D4": 27.9}, {"member": "Ta(CH3)3(NH2)Cl + NH3 → Ta(CH3)3(NH2)2 + HCl", "note": "Its own record has doubts.", "ωB97M-V": 62.2, "PW6B95-D3(BJ)": 65.8, "PBE0-D3(BJ)": 52.3, "r²SCAN-D4": 50.0}, {"member": "Ta(NH2)2Cl3 + NH3 → Ta(NH2)3Cl2 + HCl", "ωB97M-V": 35.9, "PW6B95-D3(BJ)": 39.0, "PBE0-D3(BJ)": 24.1, "r²SCAN-D4": 24.2}, {"member": "Ta(NH2)3Cl2 + NH3 → Ta(NH2)4Cl + HCl", "ωB97M-V": 41.9, "PW6B95-D3(BJ)": 44.0, "PBE0-D3(BJ)": 31.3, "r²SCAN-D4": 30.2}, {"member": "Ta(NH2)Cl4 + NH3 → Ta(NH2)2Cl3 + HCl", "ωB97M-V": 41.1, "PW6B95-D3(BJ)": 48.1, "PBE0-D3(BJ)": 41.8, "r²SCAN-D4": 42.2}, {"member": "Ti(CH3)(NH2)Cl2 + NH3 → Ti(CH3)(NH2)2Cl + HCl", "ωB97M-V": 61.3, "PW6B95-D3(BJ)": 64.4, "PBE0-D3(BJ)": 50.7, "r²SCAN-D4": 50.6}, {"member": "Ti(NH2)2Cl2 + NH3 → Ti(NH2)3Cl + HCl", "ωB97M-V": 52.8, "PW6B95-D3(BJ)": 57.3, "PBE0-D3(BJ)": 47.1, "r²SCAN-D4": 47.9}, {"member": "Ti(NH2)2CpCl + NH3 → Ti(NH2)3Cp + HCl (Cp is cyclopentadienyl, C5H5)", "note": "Its own record has doubts.", "ωB97M-V": 92.2, "PW6B95-D3(BJ)": 96.5, "PBE0-D3(BJ)": 96.6, "r²SCAN-D4": 96.8}, {"member": "Ti(NH2)Cl3 + NH3 → Ti(NH2)2Cl2 + HCl", "ωB97M-V": 57.3, "PW6B95-D3(BJ)": 61.0, "PBE0-D3(BJ)": 48.3, "r²SCAN-D4": 47.7}, {"member": "Ti(NH2)CpCl2 + NH3 → Ti(NH2)2CpCl + HCl (Cp is cyclopentadienyl, C5H5)", "ωB97M-V": 62.0, "PW6B95-D3(BJ)": 67.4, "PBE0-D3(BJ)": 64.6, "r²SCAN-D4": 66.4}, {"member": "W(NH2)2Cl4 + NH3 → W(NH2)3Cl3 + HCl", "ωB97M-V": 18.6, "PW6B95-D3(BJ)": 27.0, "PBE0-D3(BJ)": 14.1, "r²SCAN-D4": 18.6}, {"member": "W(NH2)3Cl2 + NH3 → W(NH2)4Cl + HCl", "note": "Its own record has doubts.", "ωB97M-V": 27.4, "PW6B95-D3(BJ)": 31.7, "PBE0-D3(BJ)": 16.2, "r²SCAN-D4": 14.6}, {"member": "W(NH2)3Cl3 + NH3 → W(NH2)4Cl2 + HCl", "ωB97M-V": 25.1, "PW6B95-D3(BJ)": 32.0, "PBE0-D3(BJ)": 29.1, "r²SCAN-D4": 30.5}, {"member": "W(NH2)Cl4 + NH3 → W(NH2)2Cl3 + HCl", "note": "Its own record has doubts.", "ωB97M-V": 20.2, "PW6B95-D3(BJ)": 26.9, "PBE0-D3(BJ)": 20.1, "r²SCAN-D4": 20.6}, {"member": "W(NH2)Cl5 + NH3 → W(NH2)2Cl4 + HCl", "ωB97M-V": 30.4, "PW6B95-D3(BJ)": 37.1, "PBE0-D3(BJ)": 24.8, "r²SCAN-D4": 25.4}, {"member": "WO(NH2)2Cl2 + NH3 → WO(NH2)3Cl + HCl", "ωB97M-V": 33.0, "PW6B95-D3(BJ)": 37.5, "PBE0-D3(BJ)": 22.4, "r²SCAN-D4": 22.3}, {"member": "WO(NH2)3Cl + NH3 → WO(NH2)4 + HCl", "ωB97M-V": 67.6, "PW6B95-D3(BJ)": 66.1, "PBE0-D3(BJ)": 52.1, "r²SCAN-D4": 49.6}, {"member": "WO2(NH2)Cl + NH3 → WO2(NH2)2 + HCl", "ωB97M-V": 53.9, "PW6B95-D3(BJ)": 57.8, "PBE0-D3(BJ)": 46.5, "r²SCAN-D4": 44.6}, {"member": "Zr(NH2)Cl3 + NH3 → Zr(NH2)2Cl2 + HCl", "note": "Its own record has doubts.", "ωB97M-V": 75.7, "PW6B95-D3(BJ)": 81.2, "PBE0-D3(BJ)": 76.8, "r²SCAN-D4": 76.3}], "agreement": {"margin": 4.0, "all methods": {"on_each_member's_sign": {"agree": 37, "disagree": 2, "too_close_to_tell": 2}, "on_each_pair's_order": {"agree": 647, "disagree": 14, "too_close_to_tell": 159}}, "PW6B95-D3(BJ) against ωB97M-V": {"on_each_member's_sign": {"agree": 39, "disagree": 0, "too_close_to_tell": 2}, "on_each_pair's_order": {"agree": 707, "disagree": 0, "too_close_to_tell": 113}, "mean_difference": 4.42, "mean_absolute_difference_as_percent_of_the_mean_size": 12.1, "mean_absolute_difference_in_changes_between_members_as_percent_of_their_mean_size": 11.1}, "PBE0-D3(BJ) against ωB97M-V": {"on_each_member's_sign": {"agree": 38, "disagree": 1, "too_close_to_tell": 2}, "on_each_pair's_order": {"agree": 671, "disagree": 10, "too_close_to_tell": 139}, "mean_difference": -5.62, "mean_absolute_difference_as_percent_of_the_mean_size": 18.5, "mean_absolute_difference_in_changes_between_members_as_percent_of_their_mean_size": 26.1}, "r²SCAN-D4 against ωB97M-V": {"on_each_member's_sign": {"agree": 37, "disagree": 1, "too_close_to_tell": 3}, "on_each_pair's_order": {"agree": 661, "disagree": 10, "too_close_to_tell": 149}, "mean_difference": -6.0, "mean_absolute_difference_as_percent_of_the_mean_size": 19.4, "mean_absolute_difference_in_changes_between_members_as_percent_of_their_mean_size": 30.3}}}]}